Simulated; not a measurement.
{"formula": "Al2GeO4", "space_group": "Ama2", "property": "lattice thermal conductivity", "of": {"temperature_K": 600}, "method": {"name": "the phonons' Boltzmann equation with three-phonon, four-phonon and isotope scattering, and wave-like tunnelling between branches, on forces from r²SCAN", "program": "The DFT code, phono3py 4.13 and FourPhonon 1.3, with our own scripts for the force constants", "known_error": "In our test of r²SCAN near 300 K on 44 crystals that are bonded in three dimensions, it lay typically 13% above single crystals' measured values and 50% above polycrystals', and one in ten was off by a factor of 2."}, "notes": ["The crystal is taken as perfectly ordered, and any mixing of its elements on one kind of site, as in a solid solution, would usually lower the conductivity, and greatly if their masses differ widely.", "The conductivity is a mean over directions, for the perfect lattice as it is at 0 K, whether or not that survives to this temperature.", "The force constants were fitted to the forces in 100 randomly displaced supercells, with Born charges found by perturbation theory with r²SCAN.", "The strongest bonds set the cubic forces' share, which says little of a loosely held atom.", "The carriers' medians are weighted by the heat that each mode carries, and that of the free path needn't be the product of the other two. These medians follow whichever modes still carry the heat, so more scattering can raise them.", "Branches are counted from the lowest at each wavevector.", "The phonons' mesh has 630 wavevectors, and a listed mode's share of the heat is that of all its equivalent wavevectors together. The modes nearest Γ also stand for the longer waves that the mesh misses, so their shares, and those of the lowest frequencies, depend on the mesh. The four-phonon rates are sampled at random, so the lifetime and share of a mode that is scattered mostly that way can be far off.", "Tunnelling between branches is in the conductivity, and is left out of the shares of the heat and of the medians.", "The grains' walls are taken to scatter every phonon. The values by axis within one grain have the bulk crystal's tunnelling.", "An element's sites are numbered in the order in which the structure lists them.", "Wavevectors q are in the reciprocal axes of the conventional cell.", "The remaining notes are on the crystal's structure and ground state.", "The gap in r²SCAN is typically 20 to 30% too narrow, by our tests."], "structure": {"cell": {"a": 8.102, "b": 9.571, "c": 4.963}, "sites": [["Al", "8c", 0.0522, 0.1677, 0], ["Ge", "4b", 0.25, 0.0825, 0.4914], ["O", "4a", 0, 0, 0.0708], ["O", "4b", 0.25, 0.1882, 0.1622], ["O", "8c", 0.0763, 0.2042, 0.6511]], "relaxed_in": "r²SCAN", "starting_structure": "a guess, made by putting other elements into another crystal's structure, and relaxing or resizing it with learned potentials"}, "values": {"conductivity_W_per_m_K": 5.3, "conductivity_by_axis_W_per_m_K": {"a": 4.8, "b": 4.4, "c": 6.6}, "isotopically_pure_conductivity_W_per_m_K": 5.3, "conductivity_in_100_nm_grains_W_per_m_K": 3.9, "conductivity_by_axis_within_one_100_nm_grain_W_per_m_K": {"a": 3.5, "b": 3.3, "c": 4.9}, "frequency_below_which_heat_is_carried_in_100_nm_grains_cm-1": {"50%": 80, "90%": 314}, "percent_of_heat_by_the_lowest_three_branches_in_100_nm_grains": 65, "lattice_thermal_diffusivity_mm2_per_s": 2.0, "isochoric_heat_capacity_MJ_per_m3_K": 2.69, "heat_carriers": {"median_free_path_nm": 24, "median_speed_km_per_s": 3.2, "median_lifetime_ps": 6.9, "percent_of_heat_capacity_that_carries_half_the_heat": 1.0}, "frequency_below_which_heat_is_carried_cm-1": {"50%": 66, "90%": 236}, "percent_of_heat_by_frequency_cm-1": {"0 to 50": 33, "50 to 100": 40, "100 to 150": 11, "150 to 200": 3, "200 to 250": 3, "250 to 300": 2, "300 to 350": 1, "350 to 400": 1, "400 to 450": 1, "over 450": 5}, "percent_of_heat_by_branch": {"1": 26, "2": 31, "3": 17, "4": 7, "5": 2, "6": 1, "7 to 42": 15}, "modes_that_carry_the_most_heat": [{"branch": 2, "at": "q = (1/7, 0, 0)", "equivalent_wavevectors": 2, "frequency_cm-1": 24, "speed_km_per_s": 4.1, "lifetime_ps": 69, "percent_of_heat": 2.5}, {"branch": 2, "at": "q = (0, 0, 1/9)", "equivalent_wavevectors": 2, "frequency_cm-1": 30, "speed_km_per_s": 3.9, "lifetime_ps": 50, "percent_of_heat": 2.3}, {"branch": 3, "at": "q = (0, 0, 1/9)", "equivalent_wavevectors": 2, "frequency_cm-1": 53, "speed_km_per_s": 6.7, "lifetime_ps": 16, "percent_of_heat": 2.2}, {"branch": 2, "at": "q = (1/7, 1/5, 1/9)", "equivalent_wavevectors": 8, "frequency_cm-1": 42, "speed_km_per_s": 3.6, "lifetime_ps": 19, "percent_of_heat": 2.1}, {"branch": 2, "at": "q = (1/7, 1/5, 0)", "equivalent_wavevectors": 4, "frequency_cm-1": 31, "speed_km_per_s": 3.4, "lifetime_ps": 37, "percent_of_heat": 2.0}, {"branch": 2, "at": "q = (0, 1/5, 1/9)", "equivalent_wavevectors": 4, "frequency_cm-1": 38, "speed_km_per_s": 3.8, "lifetime_ps": 28, "percent_of_heat": 1.9}, {"branch": 3, "at": "q = (0, 1/5, 1/9)", "equivalent_wavevectors": 4, "frequency_cm-1": 56, "speed_km_per_s": 5.8, "lifetime_ps": 11, "percent_of_heat": 1.8}, {"branch": 2, "at": "q = (1/7, 0, 1/9)", "equivalent_wavevectors": 4, "frequency_cm-1": 34, "speed_km_per_s": 3.8, "lifetime_ps": 25, "percent_of_heat": 1.7}], "heat_capacity_weighted_anharmonic_linewidth_percent_of_frequency": 2.8, "cubic_forces_at_classical_thermal_displacements_percent_of_harmonic": 21, "four_phonon_percent_of_heat_carrying_phonons_scattering": 20, "tunnelling_percent_of_conductivity": 9}, "ground_state": {"method": "r²SCAN", "program": "dft", "energy_above_hull_meV_per_atom": 139, "magnetic_order": "none"}, "notes_on_the_results": {"notes": ["The conductivity would be 25% higher without four-phonon scattering, and 1% lower in the relaxation-time approximation.", "Our own correction for the longest sound waves, which phono3py's mesh samples poorly, gives 11% of the conductivity.", "Tunnelling isn't calculated again for the mean values without four-phonon scattering, with one isotope of each element and in grains, but is held at 0.50 W/(m K).", "By the fitted force constants, the lowest optical mode at Γ is 66 cm⁻¹, with 54% of its kinetic energy on O (35% on O3 and 18% on O1) and 38% on Al; and the lowest mode of the waves that double the cell, at q = (1/2, 0, 0), is 48 cm⁻¹, moving the atoms mostly along b, with 38% of its kinetic energy on Ge, 35% on O (19% on O3 and 13% on O1) and 27% on Al.", "A separate calculation of its harmonic spectrum, by frozen waves, found no imaginary mode at its own wavevectors."]}, "run_times": {"this_property": ["Drawing of randomly displaced supercells: 2 s on 4 vCPUs (AMD EPYC).", "r²SCAN single point, 70 runs: from 7 s (70 atoms, 4 k-points) to 21 s (56 atoms, 2×2×2 k-mesh) on 16 vCPUs (AMD EPYC), summing to 13 min.", "r²SCAN single point, 34 runs: from 10 s (42 atoms, 2×2×2 k-mesh) to 28 s (56 atoms, 6 k-points) on 4 vCPUs (AMD EPYC), summing to 10 min.", "r²SCAN DFPT permittivity and Born charges with their ground state (14 atoms, 48 k-points, further k-points of its own for the field's response): 10 s on 16 vCPUs (AMD EPYC).", "phono3py and FourPhonon, phonon Boltzmann transport with three-phonon scattering and randomly sampled four-phonon processes, after a fit of force constants to given forces (14 atoms, 630 three-phonon q-points): 7.4 min on 16 vCPUs (Intel Xeon).", "Together these used 6.2 vCPU-hours."]}}